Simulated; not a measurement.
{"material": "Pm-3m YMg(110) on P4mm PbTiO₃(100)", "family": "metals on semiconductors and insulators", "design": {"substrate": "PbTiO3", "film": "YMg", "fit": 1}, "method": "One abrupt interface between two stoichiometric slabs in vacuum, at 0 K, with the film strained to the substrate. Indices are on the axes of each space group's standard setting. Each crystal was relaxed beforehand in r²SCAN+rVV10 in VASP. The learned potential PET-MAD ranked its faces and endings, and with D3 chose the arrangement, and but for magnetic metals and some other magnets set the film's thinning and inner displacements and each slab's far face, which DFT holds as they are. r²SCAN+rVV10 in our DFT code (PAW, 480 eV, dipole correction) relaxed up to 6 Å on each side of the interface, and the same atoms of each slab alone, for up to three pairs of endings. The values are those of the pair with the highest work of separation less the cost of its two cuts, which is the potential's less what the bare slabs gain in DFT. Band edges are those of the unstrained bulk crystals in HSE06, plus any spin–orbit shift from r²SCAN in VASP, lined up by the atoms' potentials in each slab's middle, and followed to the interface along any field there.", "check_against_measurements": {"summary": "The barriers were compared with published measurements on 249 pairs, whatever face was measured and with a pair's two barriers related by its measured gap, and were 0.45 eV off for electrons and 0.53 for holes (root mean square), with the largest misses on wide gaps. Their differences between two substrates under one metal beat predicting none, though for electrons only narrowly without the gaps of over 5 eV, but those between two metals on one substrate didn't: they were 0.44 eV off against 0.38, though 70% of those measured at 0.2 eV or more had the right sign. The works were compared with those of 62 pairs, mostly from liquid drops on ceramics or glass and then raised by 28% (the median by which the solid metals' calculated surface energies exceed their liquids' measured surface tensions), and were 0.76 J/m² too high on average, most of all on nitrides, SiC and diamond, and their differences were worse than predicting none (1.04 against 0.54 J/m²). The dipole is unchecked. Where two metals' barriers were calculated to differ by 0.65 eV or more, the measured difference was typically a third of that, so a ranking of metals is the calculation's, and may not hold in real contacts. The 25 electron barriers that were calculated at 0.6 eV or less, with 1.5 eV or more for holes, were 0.5 eV too low on average. About a fifth of the library was added after this comparison: most of its magnets, ordered alloys and semimetals, every crystal of over 24 atoms, and those with Pr, Nd or a noble gas. Eleven electron barriers with those metals, seven of them Cr's, were then 0.77 eV off, or 0.43 without Cr on BN, which was 2.2 eV too low. Three more were stopped unfinished.", "properties": {"electron barrier": {"bar": "missed, with an error in a change of substrate of 0.63 eV, against a bar of 0.40 and 1.31 for predicting no change", "least_change_taken_as_resolved": "0.65 eV"}, "hole barrier": {"bar": "missed, with an error in a change of substrate of 0.80 eV, against a bar of 0.40 and 1.71 for predicting no change", "least_change_taken_as_resolved": "0.8 eV"}}, "failed": {"a barrier's change between two metals on one substrate": "an error of 0.44 eV, against a bar of 0.40 and 0.38 for predicting no change", "work of separation": "an error in a change of 1.04 J/m², against a bar of 0.45 and 0.54 for predicting no change"}}, "known_limit": "Against measurements of liquid metals on crystals with a gap, this method's works of separation did worse than predicting no change. They are those of ideal, clean faces, and can be many times the measured ones, above all on diamond, SiC and nitrides.", "warnings": ["Nothing tests how far the two crystals would react in time, or whether this interface could be grown. Other faces, endings or oxygen contents can give very different values."], "caution": "Some of these results are doubtful; see the notes after them.", "substrate": {"formula": "PbTiO3", "space_group": "P4mm", "lattice_lengths_A": [3.895, 3.895, 4.133], "face": "(100)", "cells_in_the_ending": 1, "outer_planes_before_relaxing": "TiO₂, PbO at 1.9 Å", "on_the_relaxed_bare_face": "each element's outermost atom lies at a depth of 0.0 Å for O, 0.2 Å for Ti and 1.7 Å for Pb", "hse06_gap_eV": 2.86, "r2scan_rvv10_gap_without_spin_orbit_coupling_eV": 2.0, "spin_orbit_coupling_included": true, "bare_ionisation_energy_eV": 6.21, "bare_electron_affinity_eV": 3.36}, "film": {"formula": "YMg", "space_group": "Pm-3m", "lattice_lengths_A": [3.802, 3.802, 3.802], "face": "(110)", "cells_in_the_ending": 1, "outer_planes_before_relaxing": "YMg, YMg at 2.7 Å", "on_the_relaxed_bare_face": "each element's outermost atom lies at a depth of 0.0 Å for Mg and 0.2 Å for Y", "note": "The lattice lengths are the unstrained crystal's, and the bare levels the strained film's.", "bare_work_function_eV": 3.62}, "fit": "3 cells of YMg(110) on 4 of PbTiO₃(100), with [001] along [010], in 64.4 Å² and 130 atoms; the film is strained by +2.5% and +2.4% in the plane and −0.9% along its normal", "values": {"electron_barrier_eV": 0.16, "hole_barrier_eV": 2.69, "work_of_separation_J_per_m2": 2.54, "shortest_distance_across_A": 2.02, "interface_dipole_eV": 0.1}, "standard_errors": {"electron_barrier_eV": 0.2, "hole_barrier_eV": 0.2, "interface_dipole_eV": 0.2}, "definitions": {"electron_barrier_eV": "The substrate's conduction edge less the Fermi level.", "hole_barrier_eV": "The Fermi level less the substrate's valence edge.", "work_of_separation_J_per_m2": "The energy to part the interface into two relaxed slabs, with the film still strained.", "shortest_distance_across_A": "The shortest distance between an atom of the substrate and one of the film.", "interface_dipole_eV": "How far joining raises the film's levels against the substrate's, from where a common vacuum level puts them.", "standard_errors": "Rough allowances for tied endings, a field in a slab, charge in r²SCAN's bands or a semimetal's gap on the k-mesh. They aren't statistical, and leave out the method's own error."}, "search": ["the learned potential PET-MAD, with D3's dispersion, relaxed 32 placings of 2 pairs of endings, and has a work of separation of 2.51 J/m² for this one", "PbTiO₃ ends, before relaxing and in one cell of its face, in TiO₂, PbO at 1.9 Å", "YMg ends, before relaxing and in one cell of its face, in YMg, YMg at 2.7 Å"], "other_endings": ["in the same DFT with PbTiO₃ ending in PbO, TiO₂ at 1.9 Å, which ranks 1.25 J/m² behind: electron barrier 0.41 eV, hole barrier 2.44 eV, dipole +0.93 eV and work of separation 1.31 J/m², with a bare ionisation energy of 5.14 eV for PbTiO₃ and Y–O nearest across (its joined cell's furthest atom, of Y, moved 0.86 Å; less sure, for charge in r²SCAN's own bands)"], "bonding": "shortest distance across 2.02 Å (Mg–O, the film's atom first); contacts within 1.17 times their covalent radii and 0.7 Å of both atoms' shortest: Mg–O 3.1 per nm² at 2.02–2.20 Å, Y–O 17.1 per nm² at 2.24–2.51 Å, Mg–Ti 3.1 per nm² at 2.89–3.14 Å", "structure": {"cell_A": [[3.895, 0.0, 0.0], [0.0, 16.532, 0.0], [0.0, 0.0, 44.8]], "symbols": "Pb O Ti O O Pb O Ti O O Pb O Ti O O Pb O Ti O O Pb O Ti O O Pb O Ti O O Pb O Ti O O Pb O Ti O O Pb O Ti O O Pb O Ti O O Pb O Ti O O Pb O Ti O O Pb O Ti O O Pb O Ti O O Pb O Ti O O Pb O Ti O O Pb O Ti O O Pb O Ti O O Pb O Ti O O Pb O Ti O O Y Mg Y Mg Y Mg Y Mg Y Mg Y Mg Y Mg Y Mg Y Mg Y Mg Y Mg Y Mg Y Mg Y Mg Y Mg", "substrate_atoms": 100, "positions_from_the_learned_potential_A": [[0.01, 16.36, 7.11], [1.95, 2.58, 7.1], [1.95, 2.21, 8.95], [1.94, 0.44, 8.96], [3.89, 2.58, 8.98], [0.01, 16.52, 10.97], [1.94, 2.56, 10.95], [1.95, 2.23, 12.88], [1.95, 0.44, 12.88], [0.0, 2.54, 12.88], [0.0, 0.02, 14.83], [1.95, 2.54, 14.83], [1.95, 2.23, 16.78], [1.95, 0.44, 16.78], [0.0, 2.54, 16.78], [0.0, 0.02, 18.73], [1.95, 2.54, 18.73], [1.95, 2.21, 20.67], [1.95, 0.4, 20.7], [0.0, 2.52, 20.69], [0.0, 0.01, 22.59], [1.95, 2.52, 22.62], [1.95, 2.42, 24.65], [1.95, 0.81, 25.68], [0.01, 2.63, 24.66], [0.01, 3.96, 7.11], [1.95, 6.71, 7.1], [1.95, 6.35, 8.95], [1.94, 4.57, 8.96], [3.89, 6.71, 8.98], [0.01, 4.12, 10.97], [1.94, 6.69, 10.95], [1.95, 6.36, 12.88], [1.95, 4.58, 12.88], [0.0, 6.68, 12.88], [0.0, 4.15, 14.83], [1.95, 6.68, 14.83], [1.95, 6.36, 16.78], [1.95, 4.58, 16.78], [0.0, 6.68, 16.78], [0.0, 4.15, 18.73], [1.95, 6.68, 18.73], [1.95, 6.36, 20.66], [1.95, 4.57, 20.71], [0.0, 6.71, 20.69], [0.0, 4.11, 22.49], [1.95, 6.73, 22.62], [1.95, 6.47, 24.56], [1.95, 4.56, 24.68], [0.0, 6.58, 24.78], [0.01, 8.09, 7.11], [1.95, 10.85, 7.1], [1.95, 10.48, 8.95], [1.94, 8.7, 8.96], [3.89, 10.84, 8.98], [0.01, 8.25, 10.97], [1.94, 10.82, 10.95], [1.95, 10.5, 12.88], [1.95, 8.71, 12.88], [0.0, 10.81, 12.88], [0.0, 8.28, 14.83], [1.95, 10.81, 14.83], [1.95, 10.5, 16.78], [1.95, 8.71, 16.78], [0.0, 10.81, 16.78], [0.0, 8.28, 18.73], [1.95, 10.81, 18.73], [1.95, 10.54, 20.65], [1.95, 8.75, 20.73], [0.0, 10.84, 20.75], [0.0, 8.3, 22.45], [1.95, 10.8, 22.73], [1.95, 10.65, 24.58], [1.95, 8.64, 24.88], [0.0, 10.52, 24.93], [0.01, 12.23, 7.11], [1.95, 14.98, 7.1], [1.95, 14.61, 8.95], [1.94, 12.84, 8.96], [3.89, 14.98, 8.98], [0.01, 12.38, 10.97], [1.94, 14.96, 10.95], [1.95, 14.63, 12.88], [1.95, 12.84, 12.88], [0.0, 14.94, 12.88], [0.0, 12.41, 14.83], [1.95, 14.94, 14.83], [1.95, 14.63, 16.78], [1.95, 12.84, 16.78], [0.0, 14.94, 16.78], [0.0, 12.41, 18.73], [1.95, 14.94, 18.73], [1.95, 14.71, 20.66], [1.95, 12.85, 20.79], [0.0, 14.92, 20.75], [3.89, 12.48, 22.42], [1.95, 15.05, 22.66], [1.95, 14.31, 24.49], [1.95, 12.57, 25.09], [0.0, 14.86, 24.59], [0.02, 15.52, 37.54], [1.96, 12.76, 37.7], [0.02, 12.77, 35.07], [1.97, 15.53, 34.99], [0.02, 15.52, 32.39], [1.97, 12.77, 32.39], [0.02, 12.75, 29.77], [1.97, 15.53, 29.41], [0.02, 16.17, 26.38], [1.96, 12.99, 27.11], [0.02, 10.0, 37.54], [1.96, 7.25, 37.7], [0.02, 7.26, 35.07], [1.97, 10.02, 34.99], [0.02, 10.01, 32.39], [1.97, 7.26, 32.39], [0.01, 7.4, 29.92], [1.96, 10.04, 29.06], [0.0, 8.56, 26.06], [1.95, 6.56, 27.71], [0.02, 4.49, 37.54], [1.96, 1.74, 37.7], [0.02, 1.75, 35.07], [1.97, 4.5, 34.99], [0.02, 4.5, 32.39], [1.97, 1.75, 32.39], [0.02, 1.65, 29.93], [1.97, 4.4, 29.65], [0.01, 4.47, 26.06], [1.96, 2.04, 27.52]], "relaxed_positions_A": [[0.01, 16.36, 7.11], [1.95, 2.58, 7.1], [1.95, 2.21, 8.95], [1.94, 0.44, 8.96], [3.89, 2.58, 8.98], [0.01, 16.52, 10.97], [1.94, 2.56, 10.95], [1.95, 2.23, 12.88], [1.95, 0.44, 12.88], [0.0, 2.54, 12.88], [0.0, 0.02, 14.83], [1.95, 2.54, 14.83], [1.95, 2.23, 16.78], [1.95, 0.44, 16.78], [0.0, 2.54, 16.78], [0.0, 0.02, 18.73], [1.95, 2.54, 18.73], [1.95, 2.23, 20.69], [1.95, 0.42, 20.74], [0.0, 2.55, 20.71], [0.0, -0.03, 22.59], [1.95, 2.55, 22.67], [1.95, 2.51, 24.65], [1.95, 0.86, 25.65], [0.0, 2.69, 24.69], [0.01, 3.96, 7.11], [1.95, 6.71, 7.1], [1.95, 6.35, 8.95], [1.94, 4.57, 8.96], [3.89, 6.71, 8.98], [0.01, 4.12, 10.97], [1.94, 6.69, 10.95], [1.95, 6.36, 12.88], [1.95, 4.58, 12.88], [0.0, 6.68, 12.88], [0.0, 4.15, 14.83], [1.95, 6.68, 14.83], [1.95, 6.36, 16.78], [1.95, 4.58, 16.78], [0.0, 6.68, 16.78], [0.0, 4.15, 18.73], [1.95, 6.68, 18.73], [1.95, 6.39, 20.68], [1.95, 4.58, 20.73], [0.0, 6.71, 20.71], [0.0, 4.15, 22.47], [1.95, 6.74, 22.67], [1.95, 6.51, 24.61], [1.95, 4.61, 24.77], [0.0, 6.67, 24.86], [0.01, 8.09, 7.11], [1.95, 10.85, 7.1], [1.95, 10.48, 8.95], [1.94, 8.7, 8.96], [3.89, 10.84, 8.98], [0.01, 8.25, 10.97], [1.94, 10.82, 10.95], [1.95, 10.5, 12.88], [1.95, 8.71, 12.88], [0.0, 10.81, 12.88], [0.0, 8.28, 14.83], [1.95, 10.81, 14.83], [1.95, 10.5, 16.78], [1.95, 8.71, 16.78], [0.0, 10.81, 16.78], [0.0, 8.28, 18.73], [1.95, 10.81, 18.73], [1.95, 10.53, 20.66], [1.95, 8.72, 20.74], [0.0, 10.84, 20.73], [0.0, 8.33, 22.46], [1.95, 10.82, 22.72], [1.95, 10.62, 24.59], [1.95, 8.67, 24.95], [0.0, 10.5, 24.81], [0.01, 12.23, 7.11], [1.95, 14.98, 7.1], [1.95, 14.61, 8.95], [1.94, 12.84, 8.96], [3.89, 14.98, 8.98], [0.01, 12.38, 10.97], [1.94, 14.96, 10.95], [1.95, 14.63, 12.88], [1.95, 12.84, 12.88], [0.0, 14.94, 12.88], [0.0, 12.41, 14.83], [1.95, 14.94, 14.83], [1.95, 14.63, 16.78], [1.95, 12.84, 16.78], [0.0, 14.94, 16.78], [0.0, 12.41, 18.73], [1.95, 14.94, 18.73], [1.95, 14.69, 20.67], [1.95, 12.86, 20.79], [0.0, 14.96, 20.76], [3.9, 12.45, 22.46], [1.95, 15.01, 22.71], [1.95, 14.27, 24.53], [1.95, 12.53, 25.15], [0.0, 14.81, 24.69], [0.0, 15.32, 37.57], [1.95, 12.56, 37.74], [-0.0, 12.57, 35.11], [1.95, 15.33, 35.03], [0.0, 15.32, 32.43], [1.95, 12.57, 32.43], [0.0, 12.53, 29.85], [1.95, 15.31, 29.29], [0.0, 16.3, 26.35], [1.95, 12.62, 27.16], [0.0, 9.81, 37.57], [1.95, 7.05, 37.74], [-0.0, 7.06, 35.11], [1.95, 9.82, 35.03], [0.0, 9.81, 32.43], [1.95, 7.06, 32.43], [0.0, 7.21, 29.98], [1.95, 9.8, 29.12], [0.0, 8.64, 26.16], [1.95, 6.6, 27.75], [0.0, 4.29, 37.57], [1.95, 1.54, 37.74], [-0.0, 1.55, 35.11], [1.95, 4.31, 35.03], [0.0, 4.3, 32.43], [1.95, 1.55, 32.43], [0.0, 1.45, 29.91], [1.95, 4.32, 29.64], [0.0, 4.52, 26.14], [1.95, 2.05, 27.5]], "largest_force_eV_per_A": 0.027}, "notes_on_the_results": {"warnings": ["The Fermi level has reached r²SCAN's own conduction band, whose carriers hold it back, so the barriers are less sure. The edges are read just behind the relaxed atoms.", "The joined cell has rearranged, moving an atom of Y in YMg by 1.5 Å, and another search could end elsewhere."]}, "run_times": ["structure search with the learned potential PET-MAD and D3 (130 atoms): 296 s on 16 vCPUs (AMD EPYC).", "r²SCAN+rVV10 potentials and edges of a bulk crystal in our DFT code (5 atoms): 4 s on 16 vCPUs (AMD EPYC).", "HSE06 band edges of a bulk crystal in our DFT code (5 atoms): 10 s on 16 vCPUs (AMD EPYC).", "r²SCAN+rVV10 relaxation of a slab in our DFT code, 5 runs (30 to 130 atoms): 18 to 687 s each on 16 vCPUs (AMD EPYC, Intel Xeon).", "r²SCAN+rVV10 single point of a slab in our DFT code, 5 runs (30 to 130 atoms): 19 to 390 s each on 16 vCPUs (AMD EPYC, Intel Xeon)."]}